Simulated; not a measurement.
{"film": "amorphous Ga–Zn oxide (Ga:Zn = 1:5)", "defect": "an oxygen vacancy", "series": "Oxygen vacancies in amorphous Ga–Zn oxide (Ga:Zn = 1:5), from site to site", "method": "Plane-wave PAW DFT in our DFT code, at the one k-point (¼, ¼, ¼) and at the film's own fixed lattice. r²SCAN found the structures, with the middle of a smooth cutoff at 330 eV in the searches and then at 540 eV. HSE06, DD-PBE0 and HISS are single points at those structures, at 510 eV. DD-PBE0 has 1/ε∞ = 0.288 of exact exchange, by the film's calculated ε∞, and HISS is a double range-separated hybrid. An even number of electrons was relaxed without spin, and then tested for a lower magnetic state in r²SCAN, but in the hybrids only at saddles with a narrow gap. \"HSE06, relaxed\" is no single point, but has each structure converged again in HSE06. At each charge DFT relaxed starting structures about the site, and for a full shell that stayed there a learned potential proposed more. The lowest form at the site was taken, which needn't be the lowest in the cell. Where hops were searched, it then settled, step by step, into any lower minimum that it reaches with its electrons kept, either over less than 0.2 eV or, if that minimum is no hop away, by a way no higher than its lowest hop. Values are for the settled form unless they say otherwise. A vacancy lies at that O site of the perfect film which is left over when all O are matched to those by the least movement, so it can move while trapped electrons stay on some of the same metals. An ionised one often settles at another site, and its main level then includes that move. Annealing, which wasn't done, would let an ionised one find lower sites and the glass close up further about it, and so raise its levels. A hop moves an O or H by over 1.5 Å to another site, or changes what an H is bonded to. It keeps any trapped electrons at every minimum and saddle on its way, and in r²SCAN has a barrier back of at least 0.15 eV. Its barrier is r²SCAN's highest saddle over the start, with no zero-point energy or correction for images. Where it has several, those within 0.1 eV of that one were tested too, and some lower ones, as where its prefactor is large. Its rate adds the waiting time over any of them that lengthens the wait by a quarter or more in some method. An untested one may still be the slowest. A rate is along that one way, and counts no time in any minimum but the start. A hop's end may fall further. A single hop may be undone, so these aren't the activation energies of diffusion. Climbing-image nudged elastic bands (NEBs) ran towards the likeliest neighbouring minima. A saddle was sought at each hump, and any that converged was relaxed down both sides, until saddles, or NEBs with no hump, joined the two ends, or a few rounds had run. The lowest hops found are given, with each sort of end in turn. Rates are from harmonic transition-state theory with quantum modes and no thermal expansion, times Skodje and Truhlar's tunnelling factor for a parabolic barrier. A prefactor is one saddle's rate divided by exp(−barrier/kT), so it includes the zero-point energy, which the barrier leaves out. Every method's rate has r²SCAN's prefactor, in which any other mode within 15 cm⁻¹ of zero counts as 15. The modes are the whole cell's, at the lower cutoff. Structures and charges are r²SCAN's. In, Ga and Zn count as bonded to O within 2.65, 2.35 and 2.5 Å, and to H within 2.45, 2.2 and 2.25. A bond to O is broken or made if it passes that by 0.15 Å on both sides. Coordinates are in Å from the O, the vacant site, the H or the middle of two H.", "film's_making": "The film is modelled by 7 cubic, periodic and stoichiometric cells of 150 atoms, with no surface and no hydrogen of their own. A learned potential cooled each from a melt, at 30 K/ps from 1,900 to 700 K, at no pressure. Most compositions were cooled more slowly, but those like this one then tend to crystallise. 1 more of this film's cells was dropped for beginning to crystallise. r²SCAN relaxed the cells to zero pressure, though a cube keeps a shear stress of about 1 GPa, and aged them: it put a vacancy (neutral, and +2) or a proton at each O, or a hydride beside each metal atom, relaxed, undid that and relaxed again, and kept any form that was over 0.04 eV lower with no O–O or metal–metal bond. A wider search can still find lower ones. A sputtered or ALD film isn't made so, and its structure may differ.", "known_errors": "At 34 sites r²SCAN's search was repeated with twice the effort and another seed. Of their 50 lowest barriers, 37 stayed within 0.05 eV. The rest moved by a median of 24%, and three several-fold, mostly as the defect began in another form. At the full cutoff and with opposite finite differences, 12 hops' r²SCAN prefactors moved by 0.08 of a decade (root mean square; 20%), but the harmonic approximation itself wasn't tested. Converged again in cells eight times as large, in r²SCAN at the lower cutoff, 61 barriers moved by 0.10 eV (root mean square; 12% of their mean), and most where the defect rearranges the film widely. Nine more had saddles whose filled level lay over r²SCAN's conduction edge or within 0.3 eV of it, and at least four of those ionised. Even with their electrons kept at the defect, the nine fell by 25% on average (17% in HSE06 at those structures), and two by over 75%. At the same structures, 31 r²SCAN barriers differed in VASP by 0.05 eV (root mean square; 6%). Against the RPA at the same structures, 36 barriers of defects with H were on average 12% lower in r²SCAN, and 7 to 8% in HSE06 and DD-PBE0, while HISS's scattered by 12%. For 24 of bare vacancies, the root mean square difference was 5% in HSE06 and DD-PBE0, 10% in r²SCAN and 14% in HISS. ", "lab_check": "We found no measured barrier or rate that is known to be this defect's, so these values are unchecked. Models of films' anneals and transistors' drift that were built on like calculations have missed their tests against measurements.", "cell": {"atoms": "Ga12 Zn60 O78", "side_Å": 12.43, "film's_density_g/cm³": 5.27}, "site": "cell 1, site 107 (Zn4), an O that was chosen at random, apart from its cell's others", "charges": [{"charge": "+2", "start": {"vacant_O_site_in_the_perfect_film": {"its_metals_(and_how_many_O_each_has)": "Zn at 1.97 Å (4 O), Zn at 1.98 Å (4 O), Zn at 1.99 Å (4 O), Zn at 2.03 Å (4 O)", "Bader_charge_e": -1.31, "electron's_potential_energy_over_the_mean_at_O_eV": 0.14}}, "search": "11 relaxations at neighbouring places, 18 NEBs and 20 saddles", "hops": [{"hop": "the vacancy moves", "saddles_on_the_way": 1, "film's_change": {"furthest_move": "O by 2.37 Å", "move_over_0.5_Å": "1 O and 2 Zn", "bonds_broken": "2 Zn–O", "bonds_made": "2 Zn–O"}, "saddle": {"its_unstable_mode_moves_most": "O", "moving_O's_metals": "Zn at 1.78 Å (3 O), Zn at 1.93 Å (4 O), Zn at 1.97 Å (4 O)", "atoms_within_3.5_Å_of_the_moving_O_xyz": "O 0.00 0.00 0.00; Zn -0.61 1.67 -0.10; Zn 0.51 -1.35 -1.28; Zn -0.54 -1.14 1.52; O 0.52 -2.47 0.37; Zn -2.21 0.14 -1.98; Zn 2.88 0.75 0.36; O -1.05 -1.17 -2.78; O -1.97 2.13 -1.41; O -1.30 -0.27 3.07; O 2.02 -1.12 -2.50; O -0.58 3.27 0.83", "imaginary_wavenumber_cm⁻¹": 128}, "end": {"metals_about_the_emptied_site": "Zn4"}, "end_over_the_start_eV": {"r²SCAN": -0.41, "HSE06": -0.43, "DD-PBE0": -0.46, "HISS": -0.51, "HSE06, relaxed": -0.42}, "barrier_eV": {"r²SCAN": 0.27, "HSE06": 0.25, "DD-PBE0": 0.23, "HISS": 0.2, "HSE06, relaxed": 0.25}, "barrier's_range_across_methods": {"eV": 0.07, "percent_of_their_mean": 30}, "zero-point_change_eV": 0.02, "rates": {"100 °C": {"prefactor_THz": 2.3, "log10_of_the_rate_per_second": {"r²SCAN": 8.7, "HSE06": 9.0, "DD-PBE0": 9.2, "HISS": 9.7, "HSE06, relaxed": 9.0}, "range_in_decades": 1.0}, "250 °C": {"prefactor_THz": 2.6, "log10_of_the_rate_per_second": {"r²SCAN": 9.8, "HSE06": 10.0, "DD-PBE0": 10.2, "HISS": 10.5, "HSE06, relaxed": 10.0}, "range_in_decades": 0.7}, "400 °C": {"prefactor_THz": 2.8, "log10_of_the_rate_per_second": {"r²SCAN": 10.4, "HSE06": 10.6, "DD-PBE0": 10.7, "HISS": 11.0, "HSE06, relaxed": 10.6}, "range_in_decades": 0.5}}}, {"hop": "the vacancy moves", "saddles_on_the_way": 2, "film's_change": {"furthest_move": "O by 2.78 Å", "move_over_0.5_Å": "3 O and 3 Zn", "bonds_broken": "6 Zn–O", "bonds_made": "3 Zn–O"}, "saddle": {"its_unstable_mode_moves_most": "O", "moving_O's_metals": "Zn at 1.83 Å (3 O), Zn at 1.90 Å (4 O), Zn at 1.94 Å (4 O)", "atoms_within_3.5_Å_of_the_moving_O_xyz": "O 0.00 0.00 0.00; Zn 1.71 0.40 0.52; Zn -0.25 -1.42 -1.23; Zn -1.79 0.66 -0.32; O -2.16 -1.21 -1.06; O 1.66 1.97 1.55; O 3.11 -0.66 0.00; O -0.45 -0.36 -3.15; Zn -0.32 1.53 -2.87; O -1.86 1.99 -1.83; Zn 0.82 3.20 0.39; O -2.95 1.10 1.10; O 1.12 -2.46 -2.05", "imaginary_wavenumber_cm⁻¹": 80}, "end": {"metals_about_the_emptied_site": "Zn5"}, "end_over_the_start_eV": {"r²SCAN": -0.22, "HSE06": -0.22, "DD-PBE0": -0.25, "HISS": -0.35, "HSE06, relaxed": -0.22}, "barrier_eV": {"r²SCAN": 0.56, "HSE06": 0.56, "DD-PBE0": 0.55, "HISS": 0.49, "HSE06, relaxed": 0.57}, "barrier's_range_across_methods": {"eV": 0.07, "percent_of_their_mean": 14}, "zero-point_change_eV": 0.04, "rates": {"100 °C": {"prefactor_THz": 0.53, "log10_of_the_rate_per_second": {"r²SCAN": 4.2, "HSE06": 4.1, "DD-PBE0": 4.2, "HISS": 5.1, "HSE06, relaxed": 4.1}, "range_in_decades": 1.0}, "250 °C": {"prefactor_THz": 0.66, "log10_of_the_rate_per_second": {"r²SCAN": 6.4, "HSE06": 6.4, "DD-PBE0": 6.5, "HISS": 7.1, "HSE06, relaxed": 6.4}, "range_in_decades": 0.7}, "400 °C": {"prefactor_THz": 0.73, "log10_of_the_rate_per_second": {"r²SCAN": 7.7, "HSE06": 7.6, "DD-PBE0": 7.7, "HISS": 8.2, "HSE06, relaxed": 7.6}, "range_in_decades": 0.6}}}, {"hop": "the vacancy moves", "saddles_on_the_way": 1, "film's_change": {"furthest_move": "O by 1.68 Å", "move_over_0.5_Å": "1 O and 2 Zn", "bonds_broken": "2 Zn–O", "bonds_made": "3 Zn–O"}, "saddle": {"its_unstable_mode_moves_most": "O", "moving_O's_metals": "Zn at 1.86 Å (4 O), Zn at 1.92 Å (4 O)", "atoms_within_3.5_Å_of_the_moving_O_xyz": "O 0.00 0.00 0.00; Zn 0.80 -1.26 -1.10; Zn -1.78 0.42 0.56; Zn 0.49 1.29 -2.47; Zn 2.00 1.37 1.70; Zn 0.78 -1.60 2.42; O -0.74 -2.80 -0.92; O 2.21 -0.47 2.13; Zn -0.41 3.14 0.00; O -2.13 2.34 0.23; O 1.80 0.02 -2.64; O -3.18 -0.57 -0.61; O 1.28 2.92 0.92; Zn -2.26 -1.95 -1.57; O 0.55 3.00 -1.72", "imaginary_wavenumber_cm⁻¹": 132}, "end": {"metals_about_the_emptied_site": "Zn3"}, "end_over_the_start_eV": {"r²SCAN": -0.01, "HSE06": -0.02, "DD-PBE0": -0.07, "HISS": -0.15, "HSE06, relaxed": -0.02}, "barrier_eV": {"r²SCAN": 0.61, "HSE06": 0.65, "DD-PBE0": 0.65, "HISS": 0.66, "HSE06, relaxed": 0.65}, "barrier's_range_across_methods": {"eV": 0.05, "percent_of_their_mean": 7}, "zero-point_change_eV": 0.0, "rates": {"100 °C": {"prefactor_THz": 11.0, "log10_of_the_rate_per_second": {"r²SCAN": 4.8, "HSE06": 4.3, "DD-PBE0": 4.2, "HISS": 4.2, "HSE06, relaxed": 4.3}, "range_in_decades": 0.6}, "250 °C": {"prefactor_THz": 12.0, "log10_of_the_rate_per_second": {"r²SCAN": 7.2, "HSE06": 6.8, "DD-PBE0": 6.8, "HISS": 6.7, "HSE06, relaxed": 6.8}, "range_in_decades": 0.5}, "400 °C": {"prefactor_THz": 12.0, "log10_of_the_rate_per_second": {"r²SCAN": 8.5, "HSE06": 8.2, "DD-PBE0": 8.2, "HISS": 8.2, "HSE06, relaxed": 8.2}, "range_in_decades": 0.4}}}]}, {"charge": "0", "start": {"vacant_O_site_in_the_perfect_film": {"its_metals_(and_how_many_O_each_has)": "Zn at 1.97 Å (4 O), Zn at 1.98 Å (4 O), Zn at 1.99 Å (4 O), Zn at 2.03 Å (4 O)", "Bader_charge_e": -1.31, "electron's_potential_energy_over_the_mean_at_O_eV": 0.14}, "trapped_electrons": {"of_the_highest_filled_level": "Zn with 2 O has 15% (and gains 0.56 e), Zn with 3 O has 9% (and gains 0.26 e), Zn with 3 O has 8% (and gains 0.25 e), Zn with 3 O has 8% (and gains 0.23 e)", "closest_of_those_metals": "Zn–Zn at 2.53 Å, against 2.73 in the perfect film"}}, "search": "12 relaxations at neighbouring places, 13 NEBs and 13 saddles", "ionising": "It can give electrons to the conduction band. In r²SCAN the lowest such way found has its top 0.85 eV over the start. That is only an upper bound, and has no rate, since the band lies well over its true edge at this k-point. That way is lower than any hop that was found at this charge, so in r²SCAN it would probably ionise first.", "hops": [{"hop": "the vacancy moves", "saddles_on_the_way": 2, "at_the_highest": "a rearrangement on the way", "film's_change": {"furthest_move": "O by 2.64 Å", "move_over_0.5_Å": "1 O and 4 Zn", "bonds_broken": "3 Zn–O", "bonds_made": "6 Zn–O"}, "saddle": {"its_unstable_mode_moves_most": "O", "moving_O's_metals": "Zn at 1.85 Å (3 O), Zn at 1.99 Å (4 O), Zn at 1.99 Å (3 O)", "atoms_within_3.5_Å_of_the_moving_O_xyz": "O 0.00 0.00 0.00; Zn -1.70 -0.17 0.71; Zn -0.39 1.06 -1.63; Zn 1.25 0.44 1.48; Zn 1.05 -2.28 0.09; O 2.41 -0.95 0.48; Zn 2.37 0.03 -1.24; Zn 1.22 2.62 0.07; O 0.84 0.12 -2.82; O 0.17 0.18 3.12; O -2.76 -1.43 -0.39; O 0.07 -2.78 -1.48; O -2.29 1.34 -1.77; O -2.60 0.91 1.99; O 2.77 1.89 -0.75", "imaginary_wavenumber_cm⁻¹": 98}, "end": {"trapped_electrons": {"of_the_highest_filled_level": "Zn with 3 O has 19% (and gains 0.52 e), Zn with 3 O has 13% (and gains 0.36 e), Zn with 3 O has 11% (and gains 0.28 e)", "closest_of_those_metals": "Zn–Zn at 2.43 Å, against 2.71 in the perfect film"}, "metals_about_the_emptied_site": "Zn4"}, "end_over_the_start_eV": {"r²SCAN": -0.1, "HSE06": -0.09, "DD-PBE0": -0.08, "HISS": 0.04, "HSE06, relaxed": -0.09}, "barrier_eV": {"r²SCAN": 1.43, "HSE06": 1.67, "DD-PBE0": 1.77, "HISS": 1.97, "HSE06, relaxed": 1.65}, "barrier's_range_across_methods": {"eV": 0.54, "percent_of_their_mean": 32}, "zero-point_change_eV": -0.04, "other_saddles_that_slow_it": [{"over_r²SCAN's_highest_eV": {"r²SCAN": -0.03, "HSE06": -0.14, "DD-PBE0": -0.23, "HISS": -0.34}, "imaginary_wavenumber_cm⁻¹": 179, "zero-point_change_eV": -0.01, "prefactor_THz": {"100 °C": 6.0, "250 °C": 6.1, "400 °C": 6.1}}], "rates": {"100 °C": {"prefactor_THz": 88.0, "log10_of_the_rate_per_second": {"DD-PBE0": -10.0, "HISS": -12.6, "HSE06, relaxed": -8.4}, "range_in_decades": 4.3}, "250 °C": {"prefactor_THz": 81.0, "log10_of_the_rate_per_second": {"DD-PBE0": -3.2, "HISS": -5.1, "HSE06, relaxed": -2.2}, "range_in_decades": 2.9}, "400 °C": {"prefactor_THz": 79.0, "log10_of_the_rate_per_second": {"DD-PBE0": 0.5, "HISS": -0.9, "HSE06, relaxed": 1.2}, "range_in_decades": 2.1}}, "notes": ["At the saddle, in r²SCAN and HSE06, the highest filled level lies over the conduction edge or within 0.3 eV of it, so in a larger cell the band may take its electrons.", "Its rates count the other saddle given too, while the barrier and the prefactor beside them are those of r²SCAN's highest alone. A height over it is from single points at both saddles, as the search left them, with spin tested only at a narrow gap. Relaxed HSE06 takes HSE06's."]}]}], "note_on_the_runs": "A run of rough relaxations has up to four, with the time of all and the steps of the longest.", "run_times": ["rough r²SCAN relaxations of a search, in our DFT code, 6 runs (149 atoms): 302 to 743 s each on 4 vCPUs (AMD EPYC, Intel Xeon).", "rough r²SCAN bands, with their saddles and descents, in our DFT code, 31 runs (149 atoms): 266 to 2,352 s each on 4 vCPUs (AMD EPYC, Intel Xeon).", "r²SCAN saddle search and single point, in our DFT code, 4 runs (149 atoms): 158 to 744 s each on 8 vCPUs (AMD EPYC, Intel Xeon).", "single points in HSE06, DD-PBE0, HISS, with the search for lower states, in our DFT code, 8 runs (149 atoms): 39 to 105 s each on one H100.", "HSE06 saddle search and single point, in our DFT code, 4 runs (149 atoms): 22 to 29 s each on one H100.", "r²SCAN relaxation and single point, in our DFT code, 5 runs (149 atoms): 130 to 327 s each on 8 vCPUs (AMD EPYC, Intel Xeon).", "HSE06 relaxation and single point, in our DFT code, 4 runs (149 atoms): 19 to 38 s each on one H100.", "the whole cell's rough r²SCAN force constants, by finite differences, in our DFT code, 7 runs (149 atoms): 135 to 174 s each on one H100.", "single points in r²SCAN, HSE06, DD-PBE0, HISS, with the search for lower states, in our DFT code, 3 runs (149 atoms): 40 to 118 s each on one H100."]}